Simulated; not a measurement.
{"formula": "YSiF7", "space_group": "P2_1", "property": "effective masses", "method": {"name": "r²SCAN without spin–orbit coupling or phonons, as the bare bands' conductivity masses, averaged over each edge's carriers at 300 K", "program": "The DFT code and BoltzTraP2 26.3.1"}, "notes": ["A carrier's mass is the harmonic mean over directions.", "The distance to the next band is the least at one k-point, among the states within 0.1 eV of the edge.", "A density-of-states mass gives the effective density of states at 300 K, and can lie under the conductivity mass where a band isn't parabolic.", "Values are capped at 50 mₑ. A heavier mass is only rough, and the interpolation's noise can make it far too light.", "Coordinates of k are in the reciprocal axes of the conventional cell.", "The remaining notes are on the crystal's structure and ground state.", "The gap of a halide in r²SCAN is typically 25 to 35% too narrow, by our tests."], "caution": "Some of these results are doubtful; see the notes after them.", "values": {"electron_mass_mₑ": 7.3, "electron_masses_by_direction_mₑ": {"along b": 3.6, "along a": 8.0, "normal to the ab plane": "over 50"}, "electron_density_of_states_mass_mₑ": 8.0, "effective_density_of_conduction_states_at_300_K_per_cm3": 5.7e+20, "conduction_bottom_at": "zone-boundary point k = (0, 0, 0.5)", "distance_to_the_next_conduction_band_eV": 0.06, "hole_mass_mₑ": 40, "hole_masses_by_direction_mₑ": {"at 27° from a": 22, "along b": "over 50", "at 27° from the normal to the ab plane": "over 50"}, "hole_density_of_states_mass_mₑ": 28, "effective_density_of_valence_states_at_300_K_per_cm3": 3.8e+21, "valence_top_at": "Γ", "distance_to_the_next_valence_band_eV": 0.0}, "structure": {"cell": {"a": 5.729, "b": 5.166, "c": 7.67, "beta": 101.7}, "sites": [["Y", "2a", 0.1661, 0, 0.1878], ["Si", "2a", 0.3053, 0.0175, 0.719], ["F", "2a", 0.0843, 0.7998, 0.7121], ["F", "2a", 0.1048, 0.2628, 0.7015], ["F", "2a", 0.0969, 0.6333, 0.0366], ["F", "2a", 0.265, 0.0053, 0.4958], ["F", "2a", 0.3513, 0.035, 0.9438], ["F", "2a", 0.4849, 0.2812, 0.2627], ["F", "2a", 0.4802, 0.7415, 0.2799]], "relaxed_in": "r²SCAN", "starting_structure": "a guess, made by putting other elements into another crystal's structure, and relaxing or resizing it with learned potentials"}, "ground_state": {"method": "r²SCAN", "program": "dft", "energy_above_hull_meV_per_atom": 10, "magnetic_order": "none"}, "notes_on_the_results": {"notes": ["Electrons, whose edge lies at the zone-boundary point k = (0, 0, 0.5): 3.60 mₑ along b, 8.02 along a and 140 normal to the ab plane, with a harmonic mean of 7.32. Their density-of-states mass, with all bands and valleys, is 8.00 mₑ. At the edge's own wavevector, the next band lies 0.17 eV higher. Among the states within 0.1 eV of the edge, that vertical distance falls to about 0.06 eV.", "Holes, whose edge lies at Γ: 22.4 mₑ at 27° from a, 51 along b and 97 at 27° from the normal to the ab plane, with a harmonic mean of 40.1. Their density-of-states mass, with all bands and valleys, is 28.2 mₑ. Two bands meet at the edge.", "The remaining notes are on the crystal's structure and ground state.", "The crystal lies 10 meV per atom above another structure of this formula, one built by analogy with a form of YPtF₇, in space group P2_1/c."], "on_the_method": {"known_error": "We have no test on bands as narrow as its electrons' and holes', whose masses depend strongly on the functional, and whose real carriers often hop as small polarons."}}, "run_times": {"this_property": ["r²SCAN single point with band energies, 4 runs (18 atoms, 48 k-points): from 19 s (bands at 73 k-points) to 80 s (bands at 320 k-points) on 16 vCPUs, summing to 3.0 min.", "BoltzTraP2, band interpolation and Boltzmann transport (18 atoms, 11 bands, 333 irreducible k-points): 5 s on 4 vCPUs (AMD EPYC).", "Together these used 48 vCPU-minutes."]}}